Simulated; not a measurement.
{"formula": "Y3Mg2AgAu3", "space_group": "Amm2", "property": "Bader charges", "method": {"name": "r²SCAN, with Bader's analysis of the density", "program": "our DFT code", "known_error": "In our tests on over 100 crystals, our DFT code's and VASP's mean charges of an element differed by 0.01 e in the median, and by about 0.3 e at most, in perchlorates, where our DFT code's match a calculation with all the electrons."}, "notes": ["Sites are numbered by element in the order of the structure's list, and are given only where an element's atoms differ by 0.05 e or more.", "A Bader charge is not an oxidation state: in a salt it's usually smaller, and in an alloy it also counts how the atoms share the space.", "Our own script averages the atoms' charges, and gives any maximum of the density on a bond between two like atoms of a non-metal or metalloid to those atoms.", "Electrons between the atoms, as in an electride, count as an atom's unless the density has a maximum there.", "The values leave out spin–orbit coupling."], "structure": {"cell": {"a": 3.999, "b": 13.062, "c": 7.646}, "sites": [["Y", "2a", 0, 0, 0], ["Y", "4d", 0, 0.1943, 0.3654], ["Mg", "4e", 0.5, 0.1236, 0.7015], ["Ag", "2b", 0.5, 0, 0.3197], ["Au", "2a", 0, 0, 0.5924], ["Au", "4e", 0.5, 0.1728, 0.0651]], "relaxed_in": "r²SCAN", "starting_structure": "a guess, made by putting other elements into another crystal's structure, and relaxing or resizing it with learned potentials"}, "values": {"mean_charges_e": {"Y": 1.71, "Mg": 1.43, "Ag": -0.73, "Au": -2.42}, "charges_of_unlike_sites_e": {"Au1": -2.46, "Au2": -2.4}, "mean_basin_volumes_Å3": {"Y": 16.6, "Mg": 7.5, "Ag": 24.2, "Au": 37.0}}, "ground_state": {"method": "r²SCAN", "program": "our DFT code", "energy_above_hull_meV_per_atom": 0, "magnetic_order": "none"}, "run_times": {"this_property": ["Our DFT code, r²SCAN single point with Bader charges (9 atoms, 480 k-points): 54 s on 4 vCPUs (AMD EPYC)."]}}